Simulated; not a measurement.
{"material": "P6/mmm MgB₂(10-11) on Ia-3 Y₂O₃(110)", "family": "metals on semiconductors and insulators", "design": {"substrate": "Y2O3", "film": "MgB2", "fit": 1}, "method": "One abrupt interface between two stoichiometric slabs in vacuum, at 0 K, with the film strained to the substrate. Indices are on the axes of each space group's standard setting. Each crystal was relaxed beforehand in r²SCAN+rVV10 in VASP. The learned potential PET-MAD ranked its faces and endings, and with D3 chose the arrangement, and but for magnetic metals and some other magnets set the film's thinning and inner displacements and each slab's far face, which DFT holds as they are. r²SCAN+rVV10 in our DFT code (PAW, 480 eV, dipole correction) relaxed up to 6 Å on each side of the interface, and the same atoms of each slab alone, for up to three pairs of endings. The values are those of the pair with the highest work of separation less the cost of its two cuts, which is the potential's less what the bare slabs gain in DFT. Band edges are those of the unstrained bulk crystals in HSE06, plus any spin–orbit shift from r²SCAN in VASP, lined up by the atoms' potentials in each slab's middle, and followed to the interface along any field there.", "check_against_measurements": {"summary": "The barriers were compared with published measurements on 249 pairs, whatever face was measured and with a pair's two barriers related by its measured gap, and were 0.45 eV off for electrons and 0.53 for holes (root mean square), with the largest misses on wide gaps. Their differences between two substrates under one metal beat predicting none, though for electrons only narrowly without the gaps of over 5 eV, but those between two metals on one substrate didn't: they were 0.44 eV off against 0.38, though 70% of those measured at 0.2 eV or more had the right sign. The works were compared with those of 62 pairs, mostly from liquid drops on ceramics or glass and then raised by 28% (the median by which the solid metals' calculated surface energies exceed their liquids' measured surface tensions), and were 0.76 J/m² too high on average, most of all on nitrides, SiC and diamond, and their differences were worse than predicting none (1.04 against 0.54 J/m²). The dipole is unchecked. Where two metals' barriers were calculated to differ by 0.65 eV or more, the measured difference was typically a third of that, so a ranking of metals is the calculation's, and may not hold in real contacts. The 25 electron barriers that were calculated at 0.6 eV or less, with 1.5 eV or more for holes, were 0.5 eV too low on average. About a fifth of the library was added after this comparison: most of its magnets, ordered alloys and semimetals, every crystal of over 24 atoms, and those with Pr, Nd or a noble gas. Eleven electron barriers with those metals, seven of them Cr's, were then 0.77 eV off, or 0.43 without Cr on BN, which was 2.2 eV too low. Three more were stopped unfinished.", "properties": {"electron barrier": {"bar": "missed, with an error in a change of substrate of 0.63 eV, against a bar of 0.40 and 1.31 for predicting no change", "least_change_taken_as_resolved": "0.65 eV"}, "hole barrier": {"bar": "missed, with an error in a change of substrate of 0.80 eV, against a bar of 0.40 and 1.71 for predicting no change", "least_change_taken_as_resolved": "0.8 eV"}}, "failed": {"a barrier's change between two metals on one substrate": "an error of 0.44 eV, against a bar of 0.40 and 0.38 for predicting no change", "work of separation": "an error in a change of 1.04 J/m², against a bar of 0.45 and 0.54 for predicting no change"}}, "known_limit": "Against measurements of liquid metals on crystals with a gap, this method's works of separation did worse than predicting no change. They are those of ideal, clean faces, and can be many times the measured ones, above all on diamond, SiC and nitrides.", "warnings": ["Only those faces of Y₂O₃ that have small cells were tried, so it may have one of lower energy.", "Nothing tests how far the two crystals would react in time, or whether this interface could be grown. Other faces, endings or oxygen contents can give very different values."], "substrate": {"formula": "Y2O3", "space_group": "Ia-3", "lattice_lengths_A": [10.585, 10.585, 10.585], "face": "(110)", "cells_in_the_ending": 1, "outer_planes_before_relaxing": "YO₃, Y₃O₂ at 0.4 Å, O at 0.6 Å, Y₃O₃ at 2.1 Å", "on_the_relaxed_bare_face": "each element's outermost atom lies at a depth of 0.0 Å for O and 0.2 Å for Y", "hse06_gap_eV": 5.68, "r2scan_rvv10_gap_without_spin_orbit_coupling_eV": 4.61, "spin_orbit_coupling_included": true, "bare_ionisation_energy_eV": 6.1, "bare_electron_affinity_eV": 0.42}, "film": {"formula": "MgB2", "space_group": "P6/mmm", "lattice_lengths_A": [3.068, 3.068, 3.491], "face": "(10-11)", "cells_in_the_ending": 1, "outer_planes_before_relaxing": "B, Mg at 0.4 Å, B at 0.7 Å, B at 2.1 Å", "on_the_relaxed_bare_face": "each element's outermost atom lies at a depth of 0.0 Å for B and 0.2 Å for Mg", "note": "The lattice lengths are the unstrained crystal's, and the bare levels the strained film's.", "bare_work_function_eV": 3.63}, "fit": "6 cells of MgB₂(10-11) on 1 of Y₂O₃(110), with [2-1-1-3] along [1-1-1], in 79.2 Å² and 208 atoms; the film is strained by −0.4% and −1.5% in the plane and +0.5% along its normal", "values": {"electron_barrier_eV": 1.15, "hole_barrier_eV": 4.52, "work_of_separation_J_per_m2": 1.31, "shortest_distance_across_A": 1.47, "interface_dipole_eV": 2.05}, "standard_errors": {}, "definitions": {"electron_barrier_eV": "The substrate's conduction edge less the Fermi level.", "hole_barrier_eV": "The Fermi level less the substrate's valence edge.", "work_of_separation_J_per_m2": "The energy to part the interface into two relaxed slabs, with the film still strained.", "shortest_distance_across_A": "The shortest distance between an atom of the substrate and one of the film.", "interface_dipole_eV": "How far joining raises the film's levels against the substrate's, from where a common vacuum level puts them."}, "search": ["the learned potential PET-MAD, with D3's dispersion, relaxed 64 placings of 2 pairs of endings, and has a work of separation of 1.61 J/m² for this one", "Y₂O₃ ends, before relaxing and in one cell of its face, in YO₃, Y₃O₂ at 0.4 Å, O at 0.6 Å, Y₃O₃ at 2.1 Å", "MgB₂ ends, before relaxing and in one cell of its face, in B, Mg at 0.4 Å, B at 0.7 Å, B at 2.1 Å"], "other_endings": ["in the same DFT with Y₂O₃ ending in Y₃O₃, YO₃ at 0.4 Å, YO₃ at 1.9 Å, Y₃O₂ at 2.2 Å, which ranks 0.04 J/m² behind: electron barrier 1.35 eV, hole barrier 4.33 eV, dipole +2.03 eV and work of separation 1.27 J/m², with a bare ionisation energy of 5.92 eV for Y₂O₃ and B–O nearest across (its joined cell's furthest atom, of O, moved 1.49 Å; less sure, for a rearranged joined cell and the start of a reaction or of mixing)"], "bonding": "shortest distance across 1.47 Å (B–O, the film's atom first); contacts within 1.17 times their covalent radii and 0.7 Å of both atoms' shortest: B–O 2.5 per nm² at 1.47–1.56 Å, Mg–O 2.5 per nm² at 2.09–2.29 Å, B–Y 7.6 per nm² at 2.54–3.03 Å, Mg–Y 2.5 per nm² at 2.92–3.03 Å", "structure": {"cell_A": [[9.167, 0.0, 0.0], [-3.056, 8.643, 0.0], [0.0, 0.0, 44.8]], "symbols": "Y O O O Y Y O O O Y O Y O O Y Y O O Y O Y O O O Y Y O O O Y O Y O O Y Y O O Y O Y O O O Y Y O O O Y O Y O O Y Y O O Y O Y O O O Y Y O O O Y O Y O O Y Y O O Y O Y O O O Y Y O O O Y O Y O O Y Y O O Y O B Mg B B Mg B B Mg B B Mg B B Mg B B Mg B B Mg B B Mg B B Mg B B Mg B B Mg B B Mg B B Mg B B Mg B B Mg B B Mg B B Mg B B Mg B B Mg B B Mg B B Mg B B Mg B B Mg B B Mg B B Mg B B Mg B B Mg B B Mg B B Mg B B Mg B B Mg B B Mg B B Mg B B Mg B B Mg B B Mg B", "substrate_atoms": 100, "positions_from_the_learned_potential_A": [[1.74, 5.12, 7.35], [5.42, 8.01, 7.31], [5.15, 0.82, 7.3], [3.93, 5.14, 7.39], [4.38, 2.93, 7.55], [-1.75, 7.26, 7.56], [6.49, 3.27, 7.69], [2.05, 3.07, 7.63], [-0.43, 5.52, 7.51], [7.31, 1.18, 7.72], [-0.76, 8.55, 8.92], [4.39, 6.61, 8.92], [2.04, 6.4, 9.06], [-0.49, 2.27, 9.21], [-1.5, 4.28, 9.18], [1.5, 8.62, 9.24], [6.6, 6.33, 9.33], [4.02, 2.17, 9.57], [1.69, 2.01, 9.53], [6.79, 0.09, 9.58], [-1.33, 7.4, 10.94], [6.59, 3.25, 10.99], [4.07, 5.61, 10.97], [-0.47, 5.26, 11.07], [1.73, 5.68, 11.17], [7.82, 1.37, 11.15], [2.05, 3.47, 11.24], [0.84, 7.84, 11.31], [0.85, 0.79, 11.33], [4.4, 3.39, 11.39], [3.92, 8.64, 12.7], [7.44, 4.46, 12.78], [-2.33, 6.71, 12.78], [3.78, 1.84, 12.94], [4.58, 6.48, 13.02], [1.53, 2.16, 13.02], [-0.73, 2.48, 13.1], [2.33, 6.25, 13.26], [1.73, 8.5, 13.26], [5.25, 4.33, 13.34], [7.84, 0.94, 14.65], [2.19, 3.52, 14.73], [-0.86, 5.12, 14.74], [0.99, 0.85, 14.81], [-1.73, 7.28, 14.89], [4.38, 2.96, 14.89], [0.47, 7.7, 14.97], [5.12, 7.38, 15.05], [5.64, 1.08, 15.06], [1.33, 5.54, 15.14], [5.38, 4.23, 16.44], [1.33, 2.3, 16.52], [8.17, 2.12, 16.53], [2.58, 6.62, 16.68], [4.58, 0.0, 16.76], [-1.53, 4.32, 16.76], [3.53, 2.02, 16.84], [-2.06, 6.52, 17.0], [4.78, 6.34, 17.01], [0.73, 4.41, 17.08], [4.78, 3.1, 18.39], [0.47, 7.56, 18.47], [0.99, 1.27, 18.48], [5.64, 0.94, 18.55], [7.84, 1.36, 18.63], [1.73, 5.68, 18.63], [5.12, 7.79, 18.72], [6.97, 3.52, 18.79], [3.92, 5.13, 18.8], [-1.73, 7.7, 18.88], [0.81, 4.35, 20.22], [4.42, 0.14, 20.24], [3.8, 2.39, 20.3], [6.83, 6.16, 20.43], [1.54, 2.19, 20.46], [4.57, 6.47, 20.5], [2.34, 6.8, 20.61], [8.45, 1.9, 20.81], [-1.35, 4.17, 20.72], [2.2, 0.02, 20.78], [1.71, 5.29, 22.18], [5.31, 7.76, 22.4], [5.33, 0.81, 22.24], [4.06, 5.18, 22.33], [4.38, 2.98, 22.4], [-1.68, 7.35, 22.28], [6.61, 3.38, 22.53], [2.04, 3.09, 22.49], [-0.56, 5.43, 22.65], [7.49, 1.2, 22.71], [-0.72, 8.59, 23.72], [4.28, 6.59, 24.07], [2.11, 6.55, 23.92], [-0.48, 2.33, 24.3], [7.64, 4.24, 24.2], [1.43, 8.63, 24.13], [6.23, 5.94, 25.29], [3.97, 2.18, 24.42], [1.75, 1.93, 24.32], [6.9, 0.09, 24.64], [0.95, 5.94, 37.5], [-0.38, 3.84, 37.37], [1.89, 4.65, 37.15], [2.88, 5.0, 35.58], [0.54, 5.79, 35.13], [-0.76, 3.72, 34.89], [0.23, 4.07, 33.46], [2.53, 4.88, 33.09], [0.23, 5.69, 32.76], [1.22, 6.04, 31.34], [-0.06, 3.96, 31.02], [2.24, 4.78, 30.65], [-1.35, 5.13, 29.28], [0.93, 5.92, 29.0], [-0.4, 3.85, 28.58], [0.62, 4.2, 26.99], [-1.76, 5.02, 27.0], [0.43, 5.77, 26.61], [1.97, 3.06, 37.5], [0.64, 0.96, 37.37], [2.9, 1.77, 37.15], [3.9, 2.12, 35.58], [1.55, 2.91, 35.13], [0.26, 0.84, 34.89], [1.25, 1.18, 33.46], [3.55, 1.99, 33.09], [1.24, 2.8, 32.76], [2.24, 3.16, 31.34], [0.95, 1.09, 31.0], [3.26, 1.89, 30.64], [-0.33, 2.24, 29.2], [1.96, 3.04, 28.97], [0.6, 0.97, 28.51], [1.66, 1.33, 27.03], [-0.7, 2.15, 26.46], [1.62, 2.95, 26.66], [5.53, 5.94, 37.5], [4.2, 3.84, 37.37], [6.47, 4.65, 37.15], [-1.71, 5.0, 35.58], [5.12, 5.79, 35.13], [3.83, 3.72, 34.89], [4.81, 4.07, 33.46], [7.11, 4.88, 33.09], [4.81, 5.69, 32.76], [5.81, 6.04, 31.34], [4.53, 3.96, 31.01], [6.81, 4.77, 30.66], [3.24, 5.12, 29.23], [5.47, 5.94, 28.93], [4.2, 3.83, 28.52], [5.22, 4.18, 27.12], [2.89, 4.98, 26.82], [5.18, 5.74, 26.41], [2.98, 0.17, 37.5], [-1.4, 6.73, 37.37], [0.87, 7.53, 37.15], [1.86, 7.88, 35.58], [2.57, 0.03, 35.13], [-1.78, 6.6, 34.89], [-0.79, 6.95, 33.46], [1.51, 7.76, 33.09], [-0.79, 8.57, 32.76], [3.26, 0.27, 31.34], [-1.08, 6.86, 31.02], [1.22, 7.66, 30.66], [-2.39, 8.02, 29.21], [2.95, 0.2, 28.96], [-1.41, 6.73, 28.57], [-0.4, 7.1, 27.02], [-2.66, 7.85, 26.77], [2.65, 0.05, 26.56], [6.55, 3.06, 37.5], [5.22, 0.96, 37.37], [7.49, 1.77, 37.15], [-0.69, 2.12, 35.58], [6.14, 2.91, 35.13], [4.84, 0.84, 34.89], [5.83, 1.18, 33.46], [8.13, 1.99, 33.09], [5.83, 2.8, 32.76], [6.82, 3.16, 31.34], [5.55, 1.09, 31.01], [7.84, 1.89, 30.64], [4.26, 2.24, 29.23], [6.52, 3.03, 28.95], [5.26, 0.99, 28.54], [6.22, 1.34, 27.0], [4.0, 2.19, 26.47], [6.24, 2.97, 26.57], [7.57, 0.17, 37.5], [3.19, 6.73, 37.37], [5.45, 7.53, 37.15], [-2.72, 7.88, 35.58], [7.16, 0.03, 35.13], [2.81, 6.6, 34.89], [3.8, 6.95, 33.46], [6.09, 7.76, 33.09], [3.79, 8.57, 32.76], [7.84, 0.27, 31.34], [3.52, 6.85, 31.0], [5.79, 7.66, 30.64], [2.25, 8.02, 29.27], [7.53, 0.18, 28.85], [3.23, 6.73, 28.52], [4.15, 7.06, 26.9], [1.82, 7.86, 27.05], [3.84, 8.62, 26.09]], "relaxed_positions_A": [[1.74, 5.12, 7.35], [5.42, 8.01, 7.31], [5.15, 0.82, 7.3], [3.93, 5.14, 7.39], [4.38, 2.93, 7.55], [-1.75, 7.26, 7.56], [6.49, 3.27, 7.69], [2.05, 3.07, 7.63], [-0.43, 5.52, 7.51], [7.31, 1.18, 7.72], [-0.76, 8.55, 8.92], [4.39, 6.61, 8.92], [2.04, 6.4, 9.06], [-0.49, 2.27, 9.21], [-1.5, 4.28, 9.18], [1.5, 8.62, 9.24], [6.6, 6.33, 9.33], [4.02, 2.17, 9.57], [1.69, 2.01, 9.53], [6.79, 0.09, 9.58], [-1.33, 7.4, 10.94], [6.59, 3.25, 10.99], [4.07, 5.61, 10.97], [-0.47, 5.26, 11.07], [1.73, 5.68, 11.17], [7.82, 1.37, 11.15], [2.05, 3.47, 11.24], [0.84, 7.84, 11.31], [0.85, 0.79, 11.33], [4.4, 3.39, 11.39], [3.92, 8.64, 12.7], [7.44, 4.46, 12.78], [-2.33, 6.71, 12.78], [3.78, 1.84, 12.94], [4.58, 6.48, 13.02], [1.53, 2.16, 13.02], [-0.73, 2.48, 13.1], [2.33, 6.25, 13.26], [1.73, 8.5, 13.26], [5.25, 4.33, 13.34], [7.84, 0.94, 14.65], [2.19, 3.52, 14.73], [-0.86, 5.12, 14.74], [0.99, 0.85, 14.81], [-1.73, 7.28, 14.89], [4.38, 2.96, 14.89], [0.47, 7.7, 14.97], [5.12, 7.38, 15.05], [5.64, 1.08, 15.06], [1.33, 5.54, 15.14], [5.38, 4.23, 16.44], [1.33, 2.3, 16.52], [8.17, 2.12, 16.53], [2.58, 6.62, 16.68], [4.58, 0.0, 16.76], [-1.53, 4.32, 16.76], [3.53, 2.02, 16.84], [-2.06, 6.52, 17.0], [4.78, 6.34, 17.01], [0.73, 4.41, 17.08], [4.78, 3.1, 18.39], [0.47, 7.56, 18.47], [0.99, 1.27, 18.48], [5.64, 0.94, 18.55], [7.84, 1.36, 18.63], [1.73, 5.68, 18.63], [5.12, 7.79, 18.72], [6.97, 3.52, 18.79], [3.92, 5.13, 18.8], [-1.73, 7.7, 18.88], [0.82, 4.34, 20.19], [4.4, 0.15, 20.26], [3.79, 2.39, 20.27], [6.83, 6.15, 20.41], [1.54, 2.18, 20.49], [4.57, 6.47, 20.53], [2.34, 6.8, 20.58], [8.44, 1.9, 20.78], [-1.34, 4.16, 20.75], [2.19, -0.0, 20.75], [1.72, 5.29, 22.17], [5.3, 7.76, 22.37], [5.31, 0.82, 22.22], [4.06, 5.18, 22.31], [4.39, 2.97, 22.42], [-1.68, 7.32, 22.28], [6.62, 3.38, 22.53], [2.05, 3.09, 22.48], [-0.54, 5.42, 22.61], [7.48, 1.2, 22.72], [-0.68, 8.64, 23.56], [4.27, 6.62, 24.08], [2.12, 6.57, 23.87], [-0.47, 2.32, 24.26], [7.67, 4.24, 24.22], [1.41, 8.64, 24.16], [6.2, 5.92, 25.24], [3.99, 2.2, 24.42], [1.75, 1.92, 24.34], [6.9, 0.1, 24.62], [0.99, 5.96, 37.58], [-0.34, 3.87, 37.46], [1.93, 4.67, 37.24], [2.92, 5.02, 35.66], [0.58, 5.82, 35.22], [-0.72, 3.74, 34.98], [0.27, 4.09, 33.54], [2.57, 4.9, 33.17], [0.27, 5.71, 32.85], [1.26, 6.06, 31.43], [-0.02, 3.98, 31.09], [2.27, 4.79, 30.73], [-1.33, 5.15, 29.31], [0.96, 5.94, 29.04], [-0.38, 3.87, 28.65], [0.63, 4.22, 27.03], [-1.75, 5.01, 27.02], [0.41, 5.77, 26.65], [2.01, 3.08, 37.58], [0.68, 0.99, 37.46], [2.95, 1.79, 37.24], [3.94, 2.14, 35.66], [1.6, 2.93, 35.22], [0.3, 0.86, 34.98], [1.29, 1.21, 33.54], [3.59, 2.02, 33.17], [1.29, 2.83, 32.85], [2.28, 3.18, 31.43], [0.99, 1.1, 31.08], [3.28, 1.9, 30.73], [-0.31, 2.27, 29.23], [1.98, 3.06, 29.01], [0.61, 0.98, 28.56], [1.69, 1.35, 27.01], [-0.69, 2.16, 26.53], [1.6, 2.96, 26.66], [5.57, 5.96, 37.58], [4.25, 3.87, 37.46], [6.51, 4.67, 37.24], [-1.66, 5.02, 35.66], [5.16, 5.82, 35.22], [3.87, 3.74, 34.98], [4.86, 4.09, 33.54], [7.15, 4.9, 33.17], [4.85, 5.71, 32.85], [5.85, 6.06, 31.43], [4.56, 3.98, 31.07], [6.84, 4.79, 30.74], [3.27, 5.14, 29.26], [5.5, 5.95, 28.97], [4.23, 3.84, 28.57], [5.22, 4.18, 27.12], [2.9, 4.96, 26.85], [5.18, 5.73, 26.4], [3.03, 0.2, 37.58], [-1.36, 6.75, 37.46], [0.91, 7.55, 37.24], [1.9, 7.91, 35.66], [2.61, 0.05, 35.22], [-1.73, 6.62, 34.98], [-0.75, 6.97, 33.54], [1.55, 7.78, 33.17], [-0.75, 8.59, 32.85], [3.3, 0.3, 31.43], [-1.05, 6.87, 31.08], [1.25, 7.67, 30.73], [-2.36, 8.03, 29.23], [2.98, 0.21, 28.99], [-1.41, 6.74, 28.61], [-0.39, 7.12, 27.02], [-2.65, 7.85, 26.76], [2.63, 0.07, 26.54], [6.59, 3.08, 37.58], [5.26, 0.99, 37.46], [7.53, 1.79, 37.24], [-0.65, 2.14, 35.66], [6.18, 2.93, 35.22], [4.89, 0.86, 34.98], [5.87, 1.21, 33.54], [8.17, 2.02, 33.17], [5.87, 2.83, 32.85], [6.87, 3.18, 31.43], [5.58, 1.1, 31.07], [7.86, 1.91, 30.72], [4.29, 2.25, 29.26], [6.54, 3.04, 28.99], [5.26, 1.0, 28.59], [6.21, 1.33, 26.97], [4.01, 2.21, 26.51], [6.26, 2.97, 26.59], [7.61, 0.2, 37.58], [3.23, 6.75, 37.46], [5.49, 7.55, 37.24], [-2.68, 7.91, 35.66], [7.2, 0.05, 35.22], [2.85, 6.62, 34.98], [3.84, 6.97, 33.54], [6.13, 7.78, 33.17], [3.83, 8.59, 32.85], [7.88, 0.3, 31.43], [3.55, 6.86, 31.06], [5.81, 7.68, 30.72], [2.25, 8.02, 29.28], [7.55, 0.19, 28.9], [3.24, 6.74, 28.54], [4.15, 7.06, 26.88], [1.83, 7.86, 27.06], [3.82, 8.62, 26.08]], "largest_force_eV_per_A": 0.07}, "run_times": ["structure search with the learned potential PET-MAD and D3 (208 atoms): 656 s on 16 vCPUs (AMD EPYC).", "r²SCAN+rVV10 potentials and edges of a bulk crystal in our DFT code (40 atoms): 9 s on 16 vCPUs (AMD EPYC).", "HSE06 band edges of a bulk crystal in our DFT code (40 atoms): 12 s on 60 vCPUs (AMD EPYC).", "r²SCAN+rVV10 relaxation of a slab in our DFT code, 5 runs (100 to 208 atoms): 65 to 976 s each on 16 vCPUs (Intel Xeon).", "r²SCAN+rVV10 single point of a slab in our DFT code, 5 runs (100 to 208 atoms): 65 to 558 s each on 16 vCPUs (Intel Xeon)."]}